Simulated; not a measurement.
{"title": "Ordered monolayers of R–PO(OH)₂ (R = octyl) on bare α-Al₂O₃(0001)", "method": "Plane-wave PAW DFT in VASP 6.6.1, at 0 K with no vibrations. rev-vdW-DF2 relaxed the structures, and r²SCAN+rVV10, optB88-vdW and BEEF-vdW are single points on those. The three vdW-DFs use VASP's recommended PAW datasets at 500 eV, and r²SCAN+rVV10 harder ones at 600 eV. The single points have real-space projectors, a dipole correction and on a metal a finer mesh of k-points than the relaxations. Smearing is Gaussian, of 0.15 eV on a metal and otherwise 0.03, and energies are extrapolated to none. At each density, rigid molecules with extended chains were packed from random starts, the learned potential PET-MAD-S with D3 relaxed and varied the best of those, and DFT relaxed the lowest few. The free molecule is the lowest of up to four conformers, with its chain extended. A second search on the potential began from the lowest arrangements of the heads and their protons that it had found with ethyl tails. Where a layer seemed to lie too high it had a further start, which was built from a like layer with another tail or on a like face, or came from a longer search on the potential.", "known_errors": "This kind of calculation missed our marks against measured monolayers, each of which was compared at its measured density, or else at the one with the lowest energy per molecule. For 33 layers the change of work function was off by 0.5 to 0.6 eV (69 to 87%, by the functional), mostly too negative, which is about as poor as guessing one value. Only 8 of those were measured from a clean face, and there rev-vdW-DF2 was off by 0.4 eV (56%). The tilts of 22 were off by 23° (109%), mostly too large. The thicknesses of 13 were off by 18%, and the densities of 18 by 19%, both mostly too small. The energies are unchecked. A second, harder search of 55 random layers found a packing over 0.1 eV lower for 3 of them, by up to 0.3 eV (16%). It moved their changes of work function, which depend strongly on the packing, by about 0.14 eV (12%) on average, and by up to 1.6 eV. Finer k-points moved 16 layers' energies by at most 0.02 eV (0.3% on average). The layer is a perfect crystal with at most three molecules in its cell, on a flat face. So small a cell can space the heads unevenly, which overstates a layer's crowding. A real layer has disordered chains, domains and pinholes, and may rebuild the face, as thiolates do on Cu, Ag and Au by binding adatoms. The search started from the stated form of the head, with acidic protons free to move, so another form may be lower. No barrier to forming the layer, or to its falling apart, was calculated. The energies leave out the entropy that a gas loses on binding, and any solvent, so they don't by themselves say which density forms. ", "face": {"name": "bare α-Al₂O₃(0001)", "made": "The slab was cut from the bulk crystal, with 4 Al–O₃–Al layers, of which the lowest is held. Its back is bare and relaxed. It keeps the lattice constants of r²SCAN+rVV10, and was relaxed again in each layer's own cell."}, "molecule": {"formula": "C₈H₁₉O₃P", "smiles": "OP(=O)(O)CCCCCCCC", "R": "octyl"}, "equation": "R–PO(OH)₂ → RPO₃H* + H*", "notation": "* marks what is on the face, and a negative energy is downhill from the clean face and the gas. The H* is on one of the face's anions. A tilt is from the face's normal, and the thickness runs from the clean face's highest atom to each molecule's highest, both other than H, and is averaged over the cell's molecules. The change of work function is that of the vacuum level over the face, against that under the slab. It leaves out band bending.", "layers": [{"molecules_per_nm²": 5.11, "area_per_molecule_Å²": 19.6, "molecules_in_the_cell": 1, "k_points": "4×4", "energy_of_the_equation_per_molecule_eV": {"rev-vdW-DF2": -3.95, "r²SCAN+rVV10": -4.3, "optB88-vdW": -4.42, "BEEF-vdW": -3.18}, "energy_per_area_in_rev-vdW-DF2_eV_per_nm²": -20.2, "change_of_work_function_eV": {"rev-vdW-DF2": -0.22, "r²SCAN+rVV10": -0.08, "optB88-vdW": -0.21, "BEEF-vdW": -0.08}, "tilt_of_each_tail_degrees": [33], "thickness_Å": 11.7, "gauche_bonds_within_the_cell's_tails": 0, "each_molecule's_bonds_to_the_face_Å": ["O–Al 1.81, O–Al 1.83, O–Al 1.87"], "packings_relaxed_with_the_potential": 240, "DFT's_other_packings_above_it_eV_per_molecule": [0.02, 0.04], "notes_on_the_results": {"doubts": ["Protons moved as it relaxed. In each cell the molecules have given 2 to the face, where by the equation they give 1. The values are of the relaxed structure.", "One of the face's Al has moved by 1.9 Å under the layer, and the values include that change of the face."]}}, {"molecules_per_nm²": 3.41, "area_per_molecule_Å²": 29.3, "molecules_in_the_cell": 2, "k_points": "2×4", "energy_of_the_equation_per_molecule_eV": {"rev-vdW-DF2": -4.23, "r²SCAN+rVV10": -4.42, "optB88-vdW": -4.64, "BEEF-vdW": -3.85}, "energy_per_area_in_rev-vdW-DF2_eV_per_nm²": -14.4, "change_of_work_function_eV": {"rev-vdW-DF2": -0.62, "r²SCAN+rVV10": -0.54, "optB88-vdW": -0.61, "BEEF-vdW": -0.52}, "tilt_of_each_tail_degrees": [54, 48], "thickness_Å": 9.9, "gauche_bonds_within_the_cell's_tails": 0, "each_molecule's_bonds_to_the_face_Å": ["O–Al 1.78", "O–Al 1.80, O–Al 1.82, O–Al 1.83"], "packings_relaxed_with_the_potential": 480, "DFT's_other_packings_above_it_eV_per_molecule": [0.11, 0.15, 0.17, 0.28], "notes_on_the_results": {"doubts": ["Protons moved as it relaxed. In each cell the molecules have given 3 to the face, where by the equation they give 2. The values are of the relaxed structure.", "One of the face's Al has moved by 1.9 Å under the layer, and the values include that change of the face."]}}, {"molecules_per_nm²": 2.56, "area_per_molecule_Å²": 39.1, "molecules_in_the_cell": 1, "k_points": "2×4", "energy_of_the_equation_per_molecule_eV": {"rev-vdW-DF2": -4.82, "r²SCAN+rVV10": -5.12, "optB88-vdW": -5.2, "BEEF-vdW": -4.48}, "energy_per_area_in_rev-vdW-DF2_eV_per_nm²": -12.3, "change_of_work_function_eV": {"rev-vdW-DF2": -0.38, "r²SCAN+rVV10": -0.3, "optB88-vdW": -0.37, "BEEF-vdW": -0.29}, "tilt_of_each_tail_degrees": [62], "thickness_Å": 8.8, "gauche_bonds_within_the_cell's_tails": 0, "each_molecule's_bonds_to_the_face_Å": ["O–Al 1.79, O–Al 1.81, O–Al 1.85"], "packings_relaxed_with_the_potential": 240, "DFT's_other_packings_above_it_eV_per_molecule": [0.04], "notes_on_the_results": {"doubts": ["Protons moved as it relaxed. In each cell the molecules have given 2 to the face, where by the equation they give 1. The values are of the relaxed structure.", "One of the face's Al has moved by 2.0 Å under the layer, and the values include that change of the face."]}}], "between_the_densities": {"molecules_per_nm²_with_the_lowest_energy_per_molecule": {"rev-vdW-DF2": 2.56, "r²SCAN+rVV10": 2.56, "optB88-vdW": 2.56, "BEEF-vdW": 2.56}, "one_density_is_within_0.05_eV_of_the_lowest_in_every_method": true, "energy_of_each_added_molecule_eV": {"from 2.56 to 3.41 per nm²": {"rev-vdW-DF2": -2.4, "r²SCAN+rVV10": -2.3, "optB88-vdW": -2.9, "BEEF-vdW": -2.0}, "from 3.41 to 5.11 per nm²": {"rev-vdW-DF2": -3.4, "r²SCAN+rVV10": -4.1, "optB88-vdW": -4.0, "BEEF-vdW": -1.9}}, "note": "An added molecule's energy is a small difference between two layers, which magnifies their errors several times."}, "structure_of_one_layer": {"molecules_per_nm²": 5.11, "cell_Å": [[4.491, -1.556, 0.0], [-0.898, 4.668, 0.0], [0.0, 0.0, 42.0]], "atoms_Å": ["Al 0.00 0.00 1.00 held", "O 2.92 -0.97 1.14 held", "O 3.87 1.45 1.14 held", "O 1.30 1.07 1.14 held", "Al 0.90 2.59 2.00 held", "Al 2.70 0.52 2.30", "O 0.62 4.04 3.30", "O -0.22 1.62 3.29", "O 2.30 2.11 3.31", "Al 0.01 0.00 4.18", "Al 0.90 2.58 4.64", "O -0.61 3.21 5.50", "O 1.08 0.94 5.49", "O 2.20 3.60 5.51", "Al 2.68 0.54 6.39", "Al -0.07 -0.08 6.79", "O 2.43 1.91 7.62", "O 1.56 -0.35 7.69", "O 4.20 -0.11 7.79", "Al 1.52 1.19 9.03", "O 4.06 3.22 10.13", "P 4.21 1.73 10.48", "O 3.00 0.87 10.06", "O 5.50 1.18 9.84", "C 4.37 1.52 12.26", "C 5.56 2.22 12.91", "C 5.76 1.74 14.35", "C 6.93 2.38 15.09", "C 7.09 1.82 16.50", "C 8.23 2.43 17.31", "C 8.36 1.82 18.70", "C 9.48 2.45 19.54", "H 3.65 -0.17 8.60", "H 4.45 0.43 12.40", "H 3.42 1.83 12.73", "H 5.40 3.32 12.89", "H 6.47 2.03 12.31", "H 5.91 0.64 14.33", "H 4.83 1.90 14.92", "H 6.78 3.48 15.14", "H 7.86 2.23 14.52", "H 6.14 1.95 17.06", "H 7.24 0.72 16.44", "H 9.18 2.30 16.76", "H 8.07 3.52 17.39", "H 8.54 0.74 18.60", "H 7.40 1.92 19.24", "H 9.56 1.96 20.53", "H 9.29 3.52 19.71", "H 10.45 2.35 19.04", "H 1.75 -1.27 7.99"]}, "run_times": ["rev-vdW-DF2 relaxation of a molecule in VASP, with the learned potential PET-MAD-S choosing the steps, 4 runs (31 atoms): 406 to 775 s each on 32 vCPUs (AMD EPYC).", "single points of a molecule in VASP, in rev-vdW-DF2, optB88-vdW, BEEF-vdW (31 atoms): 419 s on 32 vCPUs (AMD EPYC).", "single points of a molecule in VASP, in r²SCAN+rVV10 (31 atoms): 472 s on 32 vCPUs (AMD EPYC).", "search over packings with the learned potential PET-MAD-S and D3, 54 runs (33 to 71 atoms): 109 to 800 s each on 16 vCPUs (AMD EPYC, Intel Xeon).", "rev-vdW-DF2 relaxation in VASP, with the learned potential PET-MAD-S choosing the steps, 13 runs (51 to 122 atoms): 346 to 3,159 s each on 32 vCPUs (AMD EPYC, Intel Xeon).", "rev-vdW-DF2 relaxation in VASP, with the learned potential PET-MAD-S choosing the steps, 4 runs (20 to 40 atoms): 443 to 1,926 s each on 16 vCPUs (AMD EPYC).", "single points in VASP, in rev-vdW-DF2, optB88-vdW, BEEF-vdW, 4 runs (51 to 122 atoms): 440 to 1,536 s each on 32 vCPUs (AMD EPYC).", "single points in VASP, in r²SCAN+rVV10, 6 runs (20 to 122 atoms): 375 to 1,432 s each on 32 vCPUs (AMD EPYC, Intel Xeon).", "single points in VASP, in rev-vdW-DF2, with spin, 3 runs (51 to 122 atoms): 379 to 756 s each on 32 vCPUs (AMD EPYC, Intel Xeon).", "single points in VASP, in rev-vdW-DF2, optB88-vdW, BEEF-vdW, 2 runs (20 to 40 atoms): 427 to 728 s each on 16 vCPUs (AMD EPYC).", "search over packings with the learned potential PET-MAD-S and D3, 27 runs (86 to 122 atoms): 669 to 1,554 s each on 32 vCPUs (AMD EPYC, Intel Xeon)."]}